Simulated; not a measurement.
{"material": "amorphous Si₅₇Sr₂₆Mg₁₇ oxide", "family": "silicate, aluminate and oxynitride glasses", "design": {"Al": 0, "Mg": 17, "Sr": 26, "La": 0, "Y": 0, "Sc": 0, "Ta": 0, "Ti": 0, "nitrogen": 0}, "nominal_atomic_percent": {"Si": 22.18, "Sr": 10.12, "Mg": 6.62, "O": 61.09}, "method": "One small cell of this glass, which a learned potential quenched from the melt. r²SCAN in the DFT code relaxed the atoms without spin, in a cell whose volume the potential had set, and HSE06 was run on the result. A gap lies between a cell's highest filled and lowest empty levels at Γ, so tail and defect states count. The formation energy is from the elements' crystals and O₂ and N₂ molecules, with no correction. The quench is many orders of magnitude faster than any real melt's, and the glass has no hydrogen or pores, so a deposited film may be denser or lighter. This composition may crystallise or unmix when it is really melted.", "check_against_measurements": "None of these values has been checked against measurements.", "atoms_in_the_cell": {"Mg": 5, "O": 49, "Si": 18, "Sr": 8}, "shows_crystalline_order": false, "formation_energy_ev_per_atom": -3.044, "r2scan_gap_ev": 4.653, "hse06_gap_ev": 5.713, "relaxation": {"converged": true, "steps": 7, "energy_change_ev": -0.107, "largest_force_left_ev_per_angstrom": 0.05}, "structure_from_the_learned_potential": {"cubic_cell_side_angstrom": 10.477, "positions_angstrom": {"Mg": [[2.43, 7.943, 6.601], [1.946, 2.705, 0.47], [8.02, 10.287, 1.793], [10.45, 9.209, 4.024], [3.514, 1.858, 2.804]], "O": [[1.583, 4.695, 9.486], [7.872, 8.995, 3.327], [7.899, 2.241, 8.191], [7.885, 1.705, 2.429], [5.239, 5.879, 2.757], [0.681, 4.636, 4.016], [0.53, 7.602, 6.866], [6.305, 2.972, 0.859], [6.331, 9.479, 0.889], [0.941, 2.189, 9.307], [10.129, 0.045, 2.572], [5.66, 4.82, 5.19], [1.769, 7.278, 9.995], [10.293, 9.775, 8.346], [3.831, 3.197, 0.003], [3.337, 6.235, 6.739], [4.216, 6.963, 9.177], [1.562, 5.7, 1.53], [8.482, 8.439, 6.793], [4.558, 0.908, 0.999], [9.932, 3.963, 8.076], [1.911, 3.309, 7.095], [5.591, 1.603, 9.175], [0.782, 9.608, 0.366], [7.266, 6.344, 9.946], [0.122, 9.929, 5.792], [8.894, 0.294, 10.459], [7.428, 6.504, 4.223], [5.781, 2.686, 6.751], [5.663, 7.577, 7.078], [6.449, 0.111, 7.193], [2.823, 9.046, 8.252], [2.699, 3.641, 2.746], [5.437, 5.037, 7.827], [3.34, 8.801, 5.135], [7.252, 4.131, 3.124], [0.333, 3.423, 1.607], [2.834, 0.809, 4.364], [9.074, 8.247, 10.089], [1.99, 1.119, 1.631], [3.739, 8.912, 0.363], [9.932, 5.831, 10.382], [9.495, 2.394, 5.968], [8.394, 6.832, 1.78], [9.856, 7.411, 3.889], [1.8, 9.281, 2.932], [4.403, 9.627, 2.857], [7.817, 4.379, 6.676], [5.324, 2.326, 3.307]], "Si": [[6.416, 1.568, 7.777], [4.811, 9.769, 1.259], [1.282, 4.407, 2.528], [3.101, 9.764, 3.896], [1.078, 10.308, 1.807], [8.39, 7.475, 3.254], [5.041, 2.173, 0.088], [6.327, 5.349, 3.754], [4.646, 6.492, 7.617], [6.634, 2.705, 2.527], [1.081, 5.911, 10.466], [10.007, 8.893, 6.929], [8.617, 6.769, 0.179], [8.831, 3.139, 7.166], [3.077, 8.145, 9.547], [9.904, 9.654, 9.93], [1.046, 3.547, 8.414], [6.186, 4.251, 6.623]], "Sr": [[1.757, 0.733, 7.131], [9.971, 2.231, 3.7], [9.757, 5.876, 5.714], [9.01, 2.7, 0.044], [5.184, 5.4, 0.432], [6.277, 9.015, 5.325], [3.041, 4.318, 5.201], [6.863, 8.725, 8.83]]}}, "structure_relaxed_by_dft": {"cubic_cell_side_angstrom": 10.477, "positions_angstrom": {"Mg": [[2.407, 7.94, 6.582], [1.958, 2.676, 0.474], [7.976, 10.254, 1.767], [10.469, 9.238, 4.048], [3.508, 1.837, 2.828]], "O": [[1.596, 4.705, 9.471], [7.834, 8.98, 3.309], [7.943, 2.236, 8.189], [7.834, 1.666, 2.39], [5.272, 5.8, 2.777], [0.66, 4.66, 3.987], [0.518, 7.573, 6.864], [6.269, 3.033, 0.891], [6.319, 9.455, 0.86], [0.967, 2.203, 9.286], [10.126, 0.075, 2.599], [5.69, 4.806, 5.205], [1.797, 7.287, 9.966], [10.275, 9.738, 8.37], [3.819, 3.203, 10.467], [3.306, 6.228, 6.739], [4.253, 7.003, 9.149], [1.594, 5.676, 1.505], [8.484, 8.417, 6.78], [4.585, 0.935, 1.006], [9.942, 3.977, 8.099], [1.893, 3.326, 7.066], [5.638, 1.638, 9.198], [0.754, 9.623, 0.386], [7.295, 6.297, 9.961], [0.148, 9.917, 5.835], [8.871, 0.299, 10.459], [7.467, 6.478, 4.229], [5.821, 2.68, 6.762], [5.655, 7.545, 7.018], [6.46, 0.113, 7.224], [2.817, 9.055, 8.213], [2.669, 3.614, 2.74], [5.407, 5.027, 7.822], [3.337, 8.753, 5.104], [7.299, 4.069, 3.181], [0.316, 3.416, 1.592], [2.864, 0.782, 4.377], [9.034, 8.26, 10.14], [2.004, 1.105, 1.633], [3.746, 8.957, 0.31], [9.96, 5.869, 10.375], [9.511, 2.448, 5.969], [8.4, 6.797, 1.798], [9.861, 7.448, 3.906], [1.779, 9.286, 2.946], [4.393, 9.64, 2.826], [7.823, 4.395, 6.714], [5.305, 2.325, 3.33]], "Si": [[6.452, 1.569, 7.798], [4.815, 9.787, 1.239], [1.267, 4.397, 2.511], [3.102, 9.738, 3.887], [1.066, 10.318, 1.826], [8.399, 7.478, 3.259], [5.042, 2.205, 0.101], [6.377, 5.318, 3.769], [4.636, 6.482, 7.59], [6.607, 2.698, 2.544], [1.103, 5.919, 10.452], [10.007, 8.87, 6.943], [8.626, 6.764, 0.198], [8.851, 3.165, 7.18], [3.091, 8.17, 9.513], [9.886, 9.649, 9.947], [1.065, 3.564, 8.403], [6.197, 4.251, 6.642]], "Sr": [[1.754, 0.752, 7.159], [9.847, 2.293, 3.689], [9.716, 5.917, 5.716], [8.997, 2.7, 0.045], [5.152, 5.429, 0.456], [6.277, 9.036, 5.319], [3.037, 4.35, 5.155], [6.862, 8.662, 8.797]]}}, "run_times": ["a learned potential's quench at 7 K/ps in LAMMPS, 4 melts to a run, 4 runs (401 atoms): 4,069 to 4,183 s each on 4 vCPUs (AMD EPYC).", "a learned potential's quench of 6 small cells in LAMMPS (80 atoms): 254 s on 4 vCPUs (AMD EPYC).", "r²SCAN relaxation, 6 runs (79 to 80 atoms): 44 to 67 s each on 16 vCPUs (Intel Xeon).", "r²SCAN single point, 6 runs (79 to 80 atoms): 5 to 21 s each on 16 vCPUs (AMD EPYC, Intel Xeon).", "HSE06 single point, 6 runs (79 to 80 atoms): 18 to 44 s each on 16 vCPUs (Intel Xeon)."]}